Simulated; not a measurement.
{"formula": "ScNi12", "space_group": "I4/mmm", "property": "orbital make-up of the electronic states", "method": {"name": "r²SCAN, with Löwdin's projections of the states", "program": "our DFT code", "known_error": "In our tests on 61 crystals, our DFT code and VASP agreed within 0.05 eV on a centre and 1 point on a share nine times in ten, but another choice of orbitals often changes a share by 10 to 60% of itself, and typically moves a centre by 0.1 eV, or by 0.3 for an early metal's d and 0.7 for a metal's p."}, "notes": ["Our DFT code projects the states on free atoms' orbitals, made orthogonal by Löwdin's method, and our own script averages over energy, so counts and shares are approximate.", "A shell's centre is the mean energy of the middle 80% of its filled states, over all its element's atoms, and its marks are the means around their 10% and 90% points. Its count includes its share of the bonds, so a formally empty shell has one too.", "Energies are from the Fermi level, and states are counted down to −12 eV, or −17 for Sc 3d. A shell may have gaps between its marks, so its centre is a mean and needn't be a level. Weight in a distant band can pull a mark far out, and the centre too.", "Densities of states are of both spins, and are converged to about 5%, except beside narrow peaks and in dips. Those at the Fermi level are averaged over about 0.1 eV, so beside a steep edge they take in its tail.", "The rest of the states lies in shells that aren't named, such as most elements' outer s, or in no orbital, as between the atoms. Most metals' empty p shells aren't projected on, so their neighbours' counts and shares take in part of that weight.", "The d shell of Sc is wide enough to take in part of the neighbours' states, so its weight in the filled states and at the Fermi level can be too high.", "The remaining notes are on the crystal's structure and ground state.", "r²SCAN can give a metal moments that are too large, or that the real one lacks, and can choose the wrong order."], "structure": {"cell": {"a": 8.054, "c": 4.607}, "sites": [["Sc", "2a", 0, 0, 0], ["Ni", "8f", 0.25, 0.25, 0.25], ["Ni", "8i", 0.3535, 0, 0], ["Ni", "8j", 0.2823, 0.5, 0]], "relaxed_in": "r²SCAN", "starting_structure": "a guess, made by putting other elements into a structure that a learned potential had relaxed, and scaling its cell"}, "values": {"filled_shells": {"Sc 3d": {"electrons_per_atom": 1.8, "centre_eV": -2.71, "lower_mark_eV": -5.1, "upper_mark_eV": -0.8}, "Ni 3d": {"electrons_per_atom": 8.8, "centre_eV": -2.3, "lower_mark_eV": -4.2, "upper_mark_eV": -0.7}}, "states_at_the_fermi_level_per_eV_per_atom": 1.4, "mean_states_per_eV_per_atom_in_ranges_from_the_fermi_level": {"−1.5 to 0 eV": 1.84, "−0.3 to 0 eV": 1.06, "0 to 0.3 eV": 1.38, "0 to 1.5 eV": 0.7}, "shares_at_the_fermi_level_percent": {"Ni 3d": 92, "Sc 3d": 2, "the rest": 7}, "states_at_the_fermi_level_per_eV_per_atom_of_its_element": {"Sc 3d": 0.28, "Ni 3d": 1.39}}, "ground_state": {"method": "r²SCAN", "program": "our DFT code", "energy_above_hull_meV_per_atom": 55, "magnetic_order": "ferromagnetic"}, "notes_on_the_results": {"notes": ["Within 1.5 eV of the Fermi level the density of states, per eV and atom and averaged over about 0.1 eV, is highest (2.92) at −1.25 eV. Within 1.5 eV of the Fermi level it is lowest (0.43) at +1.05 eV."]}, "run_times": {"this_property": ["Our DFT code, r²SCAN single point with density of states (13 atoms, 9×9×9 k-mesh, 17×17×17 k-mesh for the density of states, spin-polarised): 4.0 min on 16 vCPUs (Intel Xeon)."]}}